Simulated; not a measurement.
{"formula": "TiPtAu", "space_group": "P4/nmm", "property": "orbital make-up of the electronic states", "method": {"name": "r²SCAN, with Löwdin's projections of the states", "program": "our DFT code", "known_error": "In our tests on 61 crystals, our DFT code and VASP agreed within 0.05 eV on a centre and 1 point on a share nine times in ten, but another choice of orbitals often changes a share by 10 to 60% of itself, and typically moves a centre by 0.1 eV, or by 0.3 for an early metal's d and 0.7 for a metal's p."}, "notes": ["Our DFT code projects the states on free atoms' orbitals, made orthogonal by Löwdin's method, and our own script averages over energy, so counts and shares are approximate.", "A shell's centre is the mean energy of the middle 80% of its filled states, over all its element's atoms, and its marks are the means around their 10% and 90% points. Its count includes its share of the bonds, so a formally empty shell has one too.", "Energies are from the Fermi level, and states are counted down to −12 eV, or −17 for Ti 3d. A shell may have gaps between its marks, so its centre is a mean and needn't be a level. Weight in a distant band can pull a mark far out, and the centre too.", "Densities of states are of both spins, and are converged to about 5%, except beside narrow peaks and in dips. Those at the Fermi level are averaged over about 0.1 eV, so beside a steep edge they take in its tail.", "The rest of the states lies in shells that aren't named, such as most elements' outer s, or in no orbital, as between the atoms. Most metals' empty p shells aren't projected on, so their neighbours' counts and shares take in part of that weight.", "These states are calculated without spin–orbit coupling, which would split Au 5d and Pt 5d."], "structure": {"origin_choice": 2, "cell": {"a": 3.372, "c": 8.541}, "sites": [["Ti", "2c", 0.25, 0.25, 0.2322], ["Pt", "2c", 0.25, 0.25, 0.9089], ["Au", "2c", 0.25, 0.25, 0.5883]], "relaxed_in": "r²SCAN", "starting_structure": "a guess, made by putting other elements into another crystal's structure, and relaxing or resizing it with learned potentials"}, "values": {"filled_shells": {"Ti 3d": {"electrons_per_atom": 2.8, "centre_eV": -2.56, "lower_mark_eV": -5.9, "upper_mark_eV": -0.5}, "Pt 5d": {"electrons_per_atom": 8.9, "centre_eV": -3.68, "lower_mark_eV": -5.7, "upper_mark_eV": -1.7}, "Au 5d": {"electrons_per_atom": 9.6, "centre_eV": -5.04, "lower_mark_eV": -6.6, "upper_mark_eV": -3.0}}, "states_at_the_fermi_level_per_eV_per_atom": 0.41, "mean_states_per_eV_per_atom_in_ranges_from_the_fermi_level": {"−1.5 to 0 eV": 0.5, "−0.3 to 0 eV": 0.37, "0 to 0.3 eV": 0.44, "0 to 1.5 eV": 0.98}, "shares_at_the_fermi_level_percent": {"Ti 3d": 60, "Pt 5d": 10, "Au 5d": 3, "the rest": 27}, "states_at_the_fermi_level_per_eV_per_atom_of_its_element": {"Ti 3d": 0.73, "Pt 5d": 0.12, "Au 5d": 0.04}}, "ground_state": {"method": "r²SCAN", "program": "our DFT code", "energy_above_hull_meV_per_atom": 0, "magnetic_order": "none"}, "notes_on_the_results": {"notes": ["Within 1.5 eV of the Fermi level the density of states, per eV and atom and averaged over about 0.1 eV, is highest (1.68) at +1.45 eV. Within 1.5 eV of the Fermi level it is lowest (0.34) at −0.35 eV."]}, "run_times": {"this_property": ["Our DFT code, r²SCAN single point with density of states (6 atoms, 484 k-points, 2,888-point k-mesh for the density of states): 29 s on 4 vCPUs (AMD EPYC)."]}}